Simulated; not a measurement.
{"material": "Pbam Ca₂SnO₄(010) on I4/mcm KN₃(112)", "family": "junctions of semiconductors and insulators", "design": {"substrate": "KN3", "film": "Ca2SnO4", "fit": 1}, "method": "One abrupt interface between two stoichiometric slabs in vacuum, at 0 K, with the film strained to the substrate. Indices are on the axes of each space group's standard setting. Each crystal was relaxed beforehand in r²SCAN+rVV10 in VASP. The learned potential PET-MAD ranked its faces and endings, and with D3 chose the arrangement, and but for magnetic metals and some other magnets set the film's thinning and inner displacements and each slab's far face, which DFT holds as they are. r²SCAN+rVV10 in our DFT code (PAW, 480 eV, dipole correction) relaxed up to 6 Å on each side of the interface, and the same atoms of each slab alone, for up to three pairs of endings. The values are those of the pair with the highest work of separation less the cost of its two cuts, which is the potential's less what the bare slabs gain in DFT. Band edges are those of the unstrained bulk crystals in HSE06, plus any spin–orbit shift from r²SCAN in VASP, lined up by the atoms' potentials in each slab's middle, and followed to the interface along any field there.", "check_against_measurements": {"summary": "The valence offsets were compared with published measurements on 103 pairs, whatever face was measured, and the conduction offsets on 40, many of them derived from measured gaps. They were 0.91 and 0.93 eV off (root mean square). Half of the valence offsets were within 0.38 eV, but 19 missed by over 1 eV, and the worst by 3.9 eV. Sorted afterwards, those with a face that is said to be made neutral by a partly filled plane, or with a warning of a field, did no better than predicting no change, and those with a gap of over 6 eV were about 1.2 eV off. The work and the dipole are unchecked. About a fifth of the library was added after this comparison: most of its magnets, ordered alloys and semimetals, every crystal of over 24 atoms, and those with Pr, Nd or a noble gas.", "properties": {"valence offset": {"bar": "missed, with a mean error in a change of 0.92 eV, against a bar of 0.35 and 1.76 for predicting no change", "least_change_taken_as_resolved": "0.95 eV"}, "conduction offset": {"bar": "missed, with a mean error in a change of 0.70 eV, against a bar of 0.35 and 1.42 for predicting no change", "least_change_taken_as_resolved": "0.95 eV"}}}, "warnings": ["Nothing tests how far the two crystals would react in time, or whether this interface could be grown. Other faces, endings or oxygen contents can give very different values."], "substrate": {"formula": "KN3", "space_group": "I4/mcm", "lattice_lengths_A": [6.058, 6.058, 6.907], "face": "(112)", "cells_in_the_ending": 1, "outer_planes_before_relaxing": "N, K₂N₄ at 0.7 Å, N at 1.5 Å, N at 2.7 Å", "on_the_relaxed_bare_face": "each element's outermost atom lies at a depth of 0.0 Å for N and 0.6 Å for K", "hse06_gap_eV": 5.52, "r2scan_rvv10_gap_without_spin_orbit_coupling_eV": 4.62, "spin_orbit_coupling_included": false, "bare_ionisation_energy_eV": 5.5, "bare_electron_affinity_eV": -0.02}, "film": {"formula": "Ca2SnO4", "space_group": "Pbam", "lattice_lengths_A": [5.748, 9.68, 3.268], "face": "(010)", "cells_in_the_ending": 1, "outer_planes_before_relaxing": "CaO, O at 1.4 Å, Sn at 1.9 Å, O at 2.3 Å", "on_the_relaxed_bare_face": "each element's outermost atom lies at a depth of 0.0 Å for O, 0.2 Å for Ca and 1.7 Å for Sn", "note": "The lattice lengths are the unstrained crystal's, and the bare levels the strained film's.", "hse06_gap_eV": 4.47, "r2scan_rvv10_gap_without_spin_orbit_coupling_eV": 3.46, "spin_orbit_coupling_included": true, "bare_ionisation_energy_eV": 5.79, "bare_electron_affinity_eV": 1.32}, "fit": "5 cells of Ca₂SnO₄(010) on 2 of KN₃(112), with [100] along [11-1], in 94.3 Å² and 252 atoms; the film is strained by +4.9% and −4.3% in the plane and −0.2% along its normal", "values": {"valence_offset_eV": -0.07, "conduction_offset_eV": -1.12, "work_of_separation_J_per_m2": 0.92, "shortest_distance_across_A": 2.49, "interface_dipole_eV": 0.21, "alignment": "between types I and II, as the two valence edges are nearly level"}, "standard_errors": {}, "definitions": {"valence_offset_eV": "The film's valence edge less the substrate's.", "conduction_offset_eV": "The film's conduction edge less the substrate's.", "work_of_separation_J_per_m2": "The energy to part the interface into two relaxed slabs, with the film still strained.", "shortest_distance_across_A": "The shortest distance between an atom of the substrate and one of the film.", "interface_dipole_eV": "How far joining raises the film's levels against the substrate's, from where a common vacuum level puts them."}, "search": ["the learned potential PET-MAD, with D3's dispersion, relaxed 48 placings of 3 pairs of endings, and has a work of separation of 0.99 J/m² for this one", "KN₃ ends, before relaxing and in one cell of its face, in N, K₂N₄ at 0.7 Å, N at 1.5 Å, N at 2.7 Å", "Ca₂SnO₄ ends, before relaxing and in one cell of its face, in CaO, O at 1.4 Å, Sn at 1.9 Å, O at 2.3 Å"], "other_endings": ["in the same DFT with Ca₂SnO₄ ending in O, Sn at 0.5 Å, O at 1.0 Å, CaO at 2.3 Å, which ranks 0.34 J/m² behind: valence offset −0.05 eV, conduction offset −1.09 eV, dipole +2.23 eV and work of separation 1.00 J/m², with a bare ionisation energy of 7.78 eV for Ca₂SnO₄ and Sn–N nearest across (its joined cell's furthest atom, of N, moved 0.87 Å; less sure, for states deep in a bare slab's gap)", "in the same DFT with Ca₂SnO₄ ending in CaO, CaO at 1.3 Å, O at 2.6 Å, which ranks 0.45 J/m² behind: valence offset −0.25 eV, conduction offset −1.29 eV, dipole +0.29 eV and work of separation 0.88 J/m², with a bare ionisation energy of 6.05 eV for Ca₂SnO₄ and Ca–N nearest across (its joined cell's furthest atom, of Ca, moved 0.30 Å; less sure, for states deep in a bare slab's gap)"], "bonding": "shortest distance across 2.49 Å (Ca–N, the film's atom first); contacts within 1.17 times their covalent radii and 0.7 Å of both atoms' shortest: Ca–N 9.5 per nm² at 2.49–2.81 Å, O–K 6.4 per nm² at 2.58–2.95 Å, Ca–K 2.1 per nm² at 3.28 Å", "structure": {"cell_A": [[5.503, 0.0, 0.0], [0.0, 17.136, 0.0], [0.0, 0.0, 50.4]], "symbols": "N K K N N N N N N K K N N N N N N K K N N N N N N K K N N N N N N K K N N N N N N K K N N N N N N K K N N N N N N K K N N N N N N K K N N N N N N K K N N N N N N K K N N N N N N K K N N N N N N K K N N N N N N K K N N N N N O Ca O Sn O Ca O O Ca O Sn O Ca O O Ca O Sn O Ca O O Ca O Sn O Ca O O Ca O Sn O Ca O O Ca O Sn O Ca O O Ca O Sn O Ca O O Ca O Sn O Ca O O Ca O Sn O Ca O O Ca O Sn O Ca O O Ca O Sn O Ca O O Ca O Sn O Ca O O Ca O Sn O Ca O O Ca O Sn O Ca O O Ca O Sn O Ca O O Ca O Sn O Ca O O Ca O Sn O Ca O O Ca O Sn O Ca O O Ca O Sn O Ca O O Ca O Sn O Ca O", "substrate_atoms": 112, "positions_from_the_learned_potential_A": [[0.66, 6.43, 6.65], [2.35, 17.06, 7.22], [2.35, 4.36, 7.22], [5.17, 6.43, 7.27], [5.14, 2.14, 7.25], [5.13, 0.97, 7.25], [5.14, 3.32, 7.24], [4.17, 6.43, 7.89], [2.66, 2.14, 9.05], [4.56, 4.3, 9.89], [4.55, 17.13, 9.9], [1.78, 2.14, 9.83], [1.81, 6.42, 9.9], [1.81, 5.25, 9.91], [1.8, 7.6, 9.9], [0.9, 2.14, 10.61], [4.92, 6.43, 11.86], [1.25, -0.0, 12.6], [1.25, 4.28, 12.6], [4.0, 6.43, 12.6], [4.0, 2.14, 12.6], [4.0, 0.96, 12.6], [4.0, 3.32, 12.6], [3.08, 6.43, 13.34], [1.59, 2.14, 14.55], [3.42, 4.28, 15.29], [3.42, -0.0, 15.29], [0.67, 2.14, 15.29], [0.67, 6.43, 15.29], [0.67, 5.24, 15.29], [0.67, 7.61, 15.29], [5.25, 2.14, 16.03], [3.76, 6.43, 17.24], [0.08, -0.0, 17.98], [0.08, 4.28, 17.98], [2.84, 6.43, 17.98], [2.84, 2.14, 17.98], [2.84, 0.96, 17.98], [2.84, 3.32, 17.98], [1.92, 6.43, 18.72], [0.41, 2.12, 20.0], [2.32, 4.23, 20.66], [2.31, 0.02, 20.64], [5.03, 2.11, 20.78], [5.08, 6.42, 20.69], [5.08, 5.25, 20.7], [5.08, 7.6, 20.69], [4.15, 2.1, 21.56], [2.7, 6.43, 22.44], [4.46, 16.96, 23.62], [4.5, 4.29, 23.47], [1.75, 6.43, 23.12], [1.61, 1.91, 23.39], [1.59, 0.74, 23.41], [1.63, 3.09, 23.39], [0.8, 6.43, 23.81], [0.66, 14.99, 6.65], [2.35, 8.49, 7.22], [2.35, 12.93, 7.22], [5.17, 15.0, 7.27], [5.14, 10.71, 7.25], [5.13, 9.53, 7.25], [5.14, 11.89, 7.24], [4.17, 15.0, 7.89], [2.66, 10.71, 9.05], [4.56, 12.86, 9.89], [4.55, 8.56, 9.9], [1.78, 10.71, 9.83], [1.81, 14.99, 9.9], [1.81, 13.82, 9.91], [1.8, 16.17, 9.9], [0.9, 10.71, 10.61], [4.92, 14.99, 11.86], [1.25, 8.57, 12.6], [1.25, 12.85, 12.6], [4.0, 14.99, 12.6], [4.0, 10.71, 12.6], [4.0, 9.53, 12.6], [4.0, 11.89, 12.6], [3.08, 14.99, 13.34], [1.59, 10.71, 14.55], [3.42, 12.85, 15.29], [3.42, 8.57, 15.29], [0.67, 10.71, 15.29], [0.67, 14.99, 15.29], [0.67, 13.81, 15.29], [0.67, 16.18, 15.29], [5.25, 10.71, 16.03], [3.76, 14.99, 17.24], [0.08, 8.57, 17.98], [0.08, 12.85, 17.98], [2.84, 14.99, 17.98], [2.84, 10.71, 17.98], [2.84, 9.53, 17.98], [2.84, 11.89, 17.98], [1.92, 14.99, 18.72], [0.4, 10.73, 20.01], [2.31, 12.84, 20.64], [2.32, 8.63, 20.66], [5.03, 10.75, 20.78], [5.06, 14.99, 20.72], [5.06, 13.82, 20.73], [5.05, 16.17, 20.72], [4.14, 10.76, 21.56], [2.56, 15.0, 22.44], [4.5, 8.57, 23.47], [4.46, 13.03, 23.63], [1.76, 14.99, 23.29], [1.62, 10.93, 23.39], [1.63, 9.76, 23.4], [1.59, 12.11, 23.4], [0.95, 14.99, 24.15], [0.6, 1.28, 43.75], [4.82, 16.7, 43.55], [2.88, 16.7, 42.43], [1.6, 1.28, 42.0], [0.36, 16.7, 41.45], [3.94, 16.7, 40.2], [2.36, 1.28, 40.14], [5.11, 1.28, 39.01], [1.19, 16.7, 38.92], [3.08, 16.71, 37.64], [4.34, 1.29, 37.17], [0.09, 16.71, 36.69], [1.98, 16.72, 35.41], [3.58, 1.3, 35.31], [0.82, 1.3, 34.19], [4.73, 16.72, 34.09], [2.84, 16.71, 32.81], [1.59, 1.29, 32.33], [0.33, 16.71, 31.86], [3.95, 16.7, 30.56], [2.35, 1.28, 30.48], [5.11, 1.28, 29.35], [1.2, 16.71, 29.27], [3.11, 16.69, 28.0], [4.35, 1.28, 27.49], [0.13, 16.73, 27.05], [2.02, 16.68, 25.85], [3.42, 1.27, 25.71], [0.6, 4.71, 43.75], [4.82, 2.99, 43.55], [2.88, 2.99, 42.43], [1.6, 4.71, 42.0], [0.36, 2.99, 41.45], [3.94, 3.0, 40.2], [2.36, 4.71, 40.14], [5.11, 4.71, 39.01], [1.19, 2.99, 38.92], [3.08, 3.0, 37.64], [4.34, 4.71, 37.17], [0.09, 3.0, 36.69], [1.98, 3.01, 35.41], [3.58, 4.72, 35.31], [0.82, 4.72, 34.19], [4.73, 3.01, 34.09], [2.84, 3.0, 32.81], [1.59, 4.71, 32.33], [0.33, 3.0, 31.86], [3.94, 2.99, 30.58], [2.35, 4.71, 30.49], [5.1, 4.7, 29.39], [1.18, 3.0, 29.3], [3.11, 2.99, 28.05], [4.34, 4.72, 27.53], [0.12, 3.02, 27.07], [2.07, 3.0, 25.95], [3.38, 4.73, 25.78], [0.6, 8.13, 43.75], [4.82, 6.42, 43.55], [2.88, 6.42, 42.43], [1.6, 8.13, 42.0], [0.36, 6.42, 41.45], [3.94, 6.42, 40.2], [2.36, 8.13, 40.14], [5.11, 8.14, 39.01], [1.19, 6.42, 38.92], [3.08, 6.43, 37.64], [4.34, 8.14, 37.17], [0.09, 6.42, 36.69], [1.98, 6.44, 35.41], [3.58, 8.15, 35.31], [0.82, 8.15, 34.19], [4.73, 6.44, 34.09], [2.84, 6.42, 32.81], [1.59, 8.14, 32.33], [0.33, 6.43, 31.86], [3.93, 6.43, 30.58], [2.35, 8.15, 30.49], [5.1, 8.16, 29.39], [1.17, 6.43, 29.33], [3.1, 6.43, 28.1], [4.34, 8.13, 27.54], [0.11, 6.43, 27.15], [2.01, 6.43, 25.99], [3.38, 8.13, 25.78], [0.6, 11.56, 43.75], [4.82, 9.85, 43.55], [2.88, 9.85, 42.43], [1.6, 11.56, 42.0], [0.36, 9.85, 41.45], [3.94, 9.85, 40.2], [2.36, 11.56, 40.14], [5.11, 11.56, 39.01], [1.19, 9.84, 38.92], [3.08, 9.86, 37.64], [4.34, 11.57, 37.17], [0.09, 9.85, 36.69], [1.98, 9.87, 35.41], [3.58, 11.58, 35.31], [0.82, 11.58, 34.19], [4.73, 9.87, 34.09], [2.84, 9.85, 32.81], [1.59, 11.57, 32.33], [0.33, 9.86, 31.86], [3.94, 9.86, 30.58], [2.35, 11.58, 30.48], [5.11, 11.58, 29.35], [1.18, 9.86, 29.3], [3.11, 9.87, 28.05], [4.35, 11.57, 27.49], [0.12, 9.83, 27.07], [2.07, 9.86, 25.95], [3.42, 11.58, 25.71], [0.6, 14.99, 43.75], [4.82, 13.27, 43.55], [2.88, 13.28, 42.43], [1.6, 14.99, 42.0], [0.36, 13.27, 41.45], [3.94, 13.28, 40.2], [2.36, 14.99, 40.14], [5.11, 14.99, 39.01], [1.19, 13.27, 38.92], [3.08, 13.29, 37.64], [4.34, 15.0, 37.17], [0.09, 13.28, 36.69], [1.98, 13.29, 35.41], [3.58, 15.01, 35.31], [0.82, 15.0, 34.19], [4.73, 13.29, 34.09], [2.84, 13.28, 32.81], [1.59, 14.99, 32.33], [0.33, 13.28, 31.86], [3.95, 13.29, 30.56], [2.36, 14.99, 30.48], [5.12, 15.0, 29.33], [1.2, 13.28, 29.27], [3.11, 13.3, 28.0], [4.36, 15.0, 27.46], [0.13, 13.26, 27.05], [2.02, 13.31, 25.85], [3.47, 14.99, 25.66]], "relaxed_positions_A": [[0.66, 6.43, 6.65], [2.35, 17.06, 7.22], [2.35, 4.36, 7.22], [5.17, 6.43, 7.27], [5.14, 2.14, 7.25], [5.13, 0.97, 7.25], [5.14, 3.32, 7.24], [4.17, 6.43, 7.89], [2.66, 2.14, 9.05], [4.56, 4.3, 9.89], [4.55, 17.13, 9.9], [1.78, 2.14, 9.83], [1.81, 6.42, 9.9], [1.81, 5.25, 9.91], [1.8, 7.6, 9.9], [0.9, 2.14, 10.61], [4.92, 6.43, 11.86], [1.25, 0.0, 12.6], [1.25, 4.28, 12.6], [4.0, 6.43, 12.6], [4.0, 2.14, 12.6], [4.0, 0.96, 12.6], [4.0, 3.32, 12.6], [3.08, 6.43, 13.34], [1.59, 2.14, 14.55], [3.42, 4.28, 15.29], [3.42, 0.0, 15.29], [0.67, 2.14, 15.29], [0.67, 6.43, 15.29], [0.67, 5.24, 15.29], [0.67, 7.61, 15.29], [5.25, 2.14, 16.03], [3.76, 6.43, 17.24], [0.08, 0.0, 17.98], [0.08, 4.28, 17.98], [2.84, 6.43, 17.98], [2.84, 2.14, 17.98], [2.84, 0.96, 17.98], [2.84, 3.32, 17.98], [1.92, 6.43, 18.72], [0.41, 2.12, 19.99], [2.32, 4.23, 20.65], [2.31, 0.02, 20.64], [5.03, 2.11, 20.77], [5.07, 6.43, 20.68], [5.07, 5.25, 20.68], [5.07, 7.6, 20.68], [4.15, 2.09, 21.55], [2.68, 6.43, 22.41], [4.44, 16.95, 23.65], [4.48, 4.29, 23.46], [1.73, 6.43, 23.09], [1.58, 1.94, 23.36], [1.55, 0.77, 23.4], [1.62, 3.12, 23.36], [0.79, 6.43, 23.8], [0.66, 14.99, 6.65], [2.35, 8.49, 7.22], [2.35, 12.93, 7.22], [5.17, 15.0, 7.27], [5.14, 10.71, 7.25], [5.13, 9.53, 7.25], [5.14, 11.89, 7.24], [4.17, 15.0, 7.89], [2.66, 10.71, 9.05], [4.56, 12.86, 9.89], [4.55, 8.56, 9.9], [1.78, 10.71, 9.83], [1.81, 14.99, 9.9], [1.81, 13.82, 9.91], [1.8, 16.17, 9.9], [0.9, 10.71, 10.61], [4.92, 14.99, 11.86], [1.25, 8.57, 12.6], [1.25, 12.85, 12.6], [4.0, 14.99, 12.6], [4.0, 10.71, 12.6], [4.0, 9.53, 12.6], [4.0, 11.89, 12.6], [3.08, 14.99, 13.34], [1.59, 10.71, 14.55], [3.42, 12.85, 15.29], [3.42, 8.57, 15.29], [0.67, 10.71, 15.29], [0.67, 14.99, 15.29], [0.67, 13.81, 15.29], [0.67, 16.18, 15.29], [5.25, 10.71, 16.03], [3.76, 14.99, 17.24], [0.08, 8.57, 17.98], [0.08, 12.85, 17.98], [2.84, 14.99, 17.98], [2.84, 10.71, 17.98], [2.84, 9.53, 17.98], [2.84, 11.89, 17.98], [1.92, 14.99, 18.72], [0.41, 10.73, 19.99], [2.31, 12.84, 20.64], [2.32, 8.63, 20.65], [5.03, 10.75, 20.77], [5.05, 14.99, 20.72], [5.05, 13.82, 20.72], [5.05, 16.17, 20.72], [4.15, 10.76, 21.55], [2.55, 14.99, 22.42], [4.48, 8.56, 23.46], [4.44, 13.04, 23.65], [1.74, 14.99, 23.26], [1.58, 10.91, 23.36], [1.62, 9.73, 23.36], [1.55, 12.09, 23.4], [0.93, 14.99, 24.13], [0.6, 1.28, 43.73], [4.82, 16.7, 43.53], [2.87, 16.7, 42.41], [1.59, 1.28, 41.99], [0.35, 16.7, 41.43], [3.93, 16.7, 40.18], [2.35, 1.28, 40.12], [5.1, 1.28, 39.0], [1.18, 16.7, 38.91], [3.08, 16.71, 37.62], [4.33, 1.29, 37.15], [0.09, 16.71, 36.68], [1.98, 16.72, 35.39], [3.57, 1.3, 35.29], [0.82, 1.3, 34.18], [4.73, 16.72, 34.08], [2.84, 16.7, 32.79], [1.58, 1.28, 32.32], [0.33, 16.71, 31.85], [3.95, 16.7, 30.55], [2.35, 1.28, 30.47], [5.1, 1.28, 29.33], [1.19, 16.71, 29.26], [3.1, 16.69, 27.98], [4.34, 1.28, 27.47], [0.12, 16.73, 27.03], [2.01, 16.68, 25.84], [3.42, 1.27, 25.69], [0.6, 4.7, 43.73], [4.82, 2.99, 43.53], [2.87, 2.99, 42.41], [1.59, 4.71, 41.99], [0.35, 2.99, 41.43], [3.93, 2.99, 40.18], [2.35, 4.71, 40.12], [5.1, 4.71, 39.0], [1.18, 2.99, 38.91], [3.08, 3.0, 37.62], [4.33, 4.71, 37.15], [0.09, 3.0, 36.68], [1.98, 3.01, 35.39], [3.57, 4.72, 35.29], [0.82, 4.72, 34.18], [4.73, 3.01, 34.08], [2.84, 3.0, 32.79], [1.58, 4.71, 32.32], [0.33, 3.0, 31.85], [3.94, 2.99, 30.56], [2.35, 4.71, 30.47], [5.1, 4.7, 29.37], [1.18, 2.99, 29.29], [3.1, 2.98, 28.03], [4.33, 4.72, 27.51], [0.11, 3.02, 27.04], [2.06, 2.99, 25.93], [3.37, 4.72, 25.75], [0.6, 8.13, 43.73], [4.82, 6.42, 43.53], [2.87, 6.42, 42.41], [1.59, 8.13, 41.99], [0.35, 6.42, 41.43], [3.93, 6.42, 40.18], [2.35, 8.13, 40.12], [5.1, 8.13, 39.0], [1.18, 6.41, 38.91], [3.08, 6.43, 37.62], [4.33, 8.14, 37.15], [0.09, 6.42, 36.68], [1.98, 6.44, 35.39], [3.57, 8.15, 35.29], [0.82, 8.15, 34.18], [4.73, 6.44, 34.08], [2.84, 6.42, 32.79], [1.58, 8.14, 32.32], [0.33, 6.43, 31.85], [3.93, 6.43, 30.56], [2.35, 8.15, 30.47], [5.1, 8.16, 29.37], [1.17, 6.43, 29.32], [3.09, 6.43, 28.08], [4.33, 8.14, 27.51], [0.1, 6.43, 27.13], [2.0, 6.43, 25.97], [3.37, 8.13, 25.75], [0.6, 11.56, 43.73], [4.82, 9.85, 43.53], [2.87, 9.85, 42.41], [1.59, 11.56, 41.99], [0.35, 9.85, 41.43], [3.93, 9.85, 40.18], [2.35, 11.56, 40.12], [5.1, 11.56, 39.0], [1.18, 9.84, 38.91], [3.08, 9.86, 37.62], [4.33, 11.57, 37.15], [0.09, 9.85, 36.68], [1.98, 9.87, 35.39], [3.57, 11.58, 35.29], [0.82, 11.58, 34.18], [4.73, 9.87, 34.08], [2.84, 9.85, 32.79], [1.58, 11.57, 32.32], [0.33, 9.86, 31.85], [3.94, 9.86, 30.56], [2.35, 11.58, 30.47], [5.1, 11.58, 29.33], [1.18, 9.86, 29.29], [3.1, 9.87, 28.03], [4.34, 11.58, 27.47], [0.11, 9.84, 27.04], [2.06, 9.86, 25.93], [3.42, 11.58, 25.69], [0.6, 14.99, 43.73], [4.82, 13.27, 43.53], [2.87, 13.27, 42.41], [1.59, 14.99, 41.99], [0.35, 13.27, 41.43], [3.93, 13.28, 40.18], [2.35, 14.99, 40.12], [5.1, 14.99, 39.0], [1.18, 13.27, 38.91], [3.08, 13.28, 37.62], [4.33, 15.0, 37.15], [0.09, 13.28, 36.68], [1.98, 13.29, 35.39], [3.57, 15.0, 35.29], [0.82, 15.0, 34.18], [4.73, 13.29, 34.08], [2.84, 13.28, 32.79], [1.58, 14.99, 32.32], [0.33, 13.28, 31.85], [3.95, 13.29, 30.55], [2.35, 14.99, 30.47], [5.11, 15.0, 29.31], [1.19, 13.28, 29.26], [3.1, 13.3, 27.98], [4.35, 14.99, 27.44], [0.12, 13.26, 27.03], [2.01, 13.31, 25.84], [3.46, 14.99, 25.64]], "largest_force_eV_per_A": 0.064}, "run_times": ["structure search with the learned potential PET-MAD and D3 (252 atoms): 1,108 s on 16 vCPUs (AMD EPYC).", "r²SCAN+rVV10 potentials and edges of a bulk crystal in our DFT code, 2 runs (8 to 14 atoms): 4 to 17 s each on 16 vCPUs (AMD EPYC, Intel Xeon).", "HSE06 band edges of a bulk crystal in our DFT code, 2 runs (8 to 14 atoms): 11 to 13 s each on 16 vCPUs (AMD EPYC).", "r²SCAN+rVV10 relaxation of a slab in our DFT code, 7 runs (112 to 252 atoms): 110 to 1,431 s each on 16 vCPUs (AMD EPYC, Intel Xeon).", "r²SCAN+rVV10 single point of a slab in our DFT code, 7 runs (112 to 252 atoms): 43 to 466 s each on 16 vCPUs (AMD EPYC, Intel Xeon)."]}